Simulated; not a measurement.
{"material": "P-4m2 Si₃Ge(210) [diamond structure (310)] on Ibam SiSe₂(110)", "family": "junctions of semiconductors and insulators", "design": {"substrate": "SiSe2", "film": "Si3Ge", "fit": 1}, "method": "One abrupt interface between two stoichiometric slabs in vacuum, at 0 K, with the film strained to the substrate. Indices are on the axes of each space group's standard setting. Each crystal was relaxed beforehand in r²SCAN+rVV10 in VASP. The learned potential PET-MAD ranked its faces and endings, and with D3 chose the arrangement, and but for magnetic metals and some other magnets set the film's thinning and inner displacements and each slab's far face, which DFT holds as they are. r²SCAN+rVV10 in our DFT code (PAW, 480 eV, dipole correction) relaxed up to 6 Å on each side of the interface, and the same atoms of each slab alone, for up to three pairs of endings. The values are those of the pair with the highest work of separation less the cost of its two cuts, which is the potential's less what the bare slabs gain in DFT. Band edges are those of the unstrained bulk crystals in HSE06, plus any spin–orbit shift from r²SCAN in VASP, lined up by the atoms' potentials in each slab's middle, and followed to the interface along any field there.", "check_against_measurements": {"summary": "The valence offsets were compared with published measurements on 103 pairs, whatever face was measured, and the conduction offsets on 40, many of them derived from measured gaps. They were 0.91 and 0.93 eV off (root mean square). Half of the valence offsets were within 0.38 eV, but 19 missed by over 1 eV, and the worst by 3.9 eV. Sorted afterwards, those with a face that is said to be made neutral by a partly filled plane, or with a warning of a field, did no better than predicting no change, and those with a gap of over 6 eV were about 1.2 eV off. The work and the dipole are unchecked. About a fifth of the library was added after this comparison: most of its magnets, ordered alloys and semimetals, every crystal of over 24 atoms, and those with Pr, Nd or a noble gas.", "properties": {"valence offset": {"bar": "missed, with a mean error in a change of 0.92 eV, against a bar of 0.35 and 1.76 for predicting no change", "least_change_taken_as_resolved": "0.95 eV"}, "conduction offset": {"bar": "missed, with a mean error in a change of 0.70 eV, against a bar of 0.35 and 1.42 for predicting no change", "least_change_taken_as_resolved": "0.95 eV"}}}, "known_limit": "Our DFT code often warns that a k-mesh, which is shifted off Γ, lacks the crystal's symmetry. For 107 bulk crystals with that warning, the HSE06 gaps were within 0.1 eV of VASP's. Its effect on the slabs is untested.", "warnings": ["Under this face, Si₃Ge's ordered cell has planes with unlike shares of Si and Ge, where a random alloy's are alike. So its bare levels and the values belong to this ordering and ending, and needn't be the alloy's.", "Si₃Ge is a small ordered cell, which stands for a crystal whose mixed atoms are usually disordered. Its gap and band edges may differ from a random one's by a few tenths of an eV.", "Nothing tests how far the two crystals would react in time, or whether this interface could be grown. Other faces, endings or oxygen contents can give very different values."], "caution": "Some of these results are doubtful; see the notes after them.", "substrate": {"formula": "SiSe2", "space_group": "Ibam", "lattice_lengths_A": [6.008, 9.642, 5.851], "face": "(110)", "cells_in_the_ending": 1, "outer_planes_before_relaxing": "Se, Se at 1.3 Å, Si₂ at 1.7 Å, Se at 2.2 Å", "on_the_relaxed_bare_face": "each element's outermost atom lies at a depth of 0.0 Å for Se and 1.7 Å for Si", "hse06_gap_eV": 2.66, "r2scan_rvv10_gap_without_spin_orbit_coupling_eV": 2.04, "spin_orbit_coupling_included": true, "bare_ionisation_energy_eV": 6.19, "bare_electron_affinity_eV": 3.53}, "film": {"formula": "Si3Ge", "space_group": "P-4m2", "lattice_lengths_A": [3.868, 3.868, 5.496], "face": "(210)", "cells_in_the_ending": 1, "outer_planes_before_relaxing": "Si, SiGe at 0.9 Å, Si₂ at 1.7 Å, SiGe at 2.6 Å (the cut goes through a plane of Si₂, and leaves it partly filled, with Si)", "on_the_relaxed_bare_face": "each element's outermost atom lies at a depth of 0.0 Å for Si and 1.1 Å for Ge", "note": "The lattice lengths are the unstrained crystal's, and the bare levels the strained film's.", "hse06_gap_eV": 0.82, "r2scan_rvv10_gap_without_spin_orbit_coupling_eV": 0.47, "spin_orbit_coupling_included": true, "bare_ionisation_energy_eV": 5.2, "bare_electron_affinity_eV": 4.38}, "fit": "2 cells of Si₃Ge(210) on 3 of SiSe₂(110), with [1-21] along [1-13], in 99.7 Å² and 188 atoms; the film is strained by +3.4% and +1.5% in the plane and −1.7% along its normal", "values": {"valence_offset_eV": 1.76, "conduction_offset_eV": -0.07, "work_of_separation_J_per_m2": 0.16, "shortest_distance_across_A": 2.54, "interface_dipole_eV": 0.78, "alignment": "between types I and II, as the two conduction edges are nearly level"}, "standard_errors": {}, "definitions": {"valence_offset_eV": "The film's valence edge less the substrate's.", "conduction_offset_eV": "The film's conduction edge less the substrate's.", "work_of_separation_J_per_m2": "The energy to part the interface into two relaxed slabs, with the film still strained.", "shortest_distance_across_A": "The shortest distance between an atom of the substrate and one of the film.", "interface_dipole_eV": "How far joining raises the film's levels against the substrate's, from where a common vacuum level puts them."}, "search": ["the learned potential PET-MAD, with D3's dispersion, relaxed 32 placings, and has a work of separation of 0.27 J/m² for this one", "SiSe₂ ends, before relaxing and in one cell of its face, in Se, Se at 1.3 Å, Si₂ at 1.7 Å, Se at 2.2 Å", "Si₃Ge ends, before relaxing and in one cell of its face, in Si, SiGe at 0.9 Å, Si₂ at 1.7 Å, SiGe at 2.6 Å (the cut goes through a plane of Si₂, and leaves it partly filled, with Si)", "Si₃Ge's indices are on its ordered cell's axes, and its (210) is the (310) face of its parent diamond structure", "the far face of Si₃Ge, away from the interface, is capped with hydrogen, which the count of atoms includes"], "other_endings": [], "bonding": "shortest distance across 2.54 Å (Si–Se, the film's atom first); contacts within 1.17 times their covalent radii and 0.7 Å of both atoms' shortest: Si–Se 2.0 per nm² at 2.54–2.59 Å", "structure": {"cell_A": [[-8.776, -5.68, 0.0], [8.776, -5.68, 0.0], [0.0, 0.0, 56.0]], "symbols": "Se Se Si Si Se Se Se Se Si Si Se Se Se Se Si Si Se Se Se Se Si Si Se Se Se Se Si Si Se Se Se Se Si Si Se Se Se Se Si Si Se Se Se Se Si Si Se Se Se Se Si Si Se Se Se Se Si Si Se Se Se Se Si Si Se Se Se Se Si Si Se Se Si Ge Si Si Si Ge Si Si Si Ge Si Si Si Ge Si Si Si Ge Si Si Si Ge Si Si Si Ge Si Si Si Ge Si Si Si Ge Si Si Si Ge Si Si Si Ge Si Si Si Ge Si Si Si Ge Si Si H H H H H H Si Ge Si Si Si Ge Si Si Si Ge Si Si Si Ge Si Si Si Ge Si Si Si Ge Si Si Si Ge Si Si Si Ge Si Si Si Ge Si Si Si Ge Si Si Si Ge Si Si Si Ge Si Si Si Ge Si Si H H H H H H", "substrate_atoms": 72, "positions_from_the_learned_potential_A": [[-2.94, -2.11, 6.51], [-0.02, -0.12, 7.85], [4.37, -7.51, 8.24], [-1.48, -1.83, 8.24], [-0.02, -3.54, 8.59], [5.83, -7.23, 9.97], [-2.93, -5.34, 11.63], [0.0, -3.31, 12.9], [1.46, -5.01, 13.36], [-1.46, -5.01, 13.36], [5.85, -6.7, 13.81], [-2.93, -4.67, 15.08], [0.0, -2.84, 16.73], [5.85, -6.49, 18.0], [-1.46, -2.5, 18.45], [4.39, -8.18, 18.45], [-2.93, -4.2, 18.91], [0.0, -2.17, 20.18], [6.03, -5.94, 21.88], [-2.91, -3.94, 22.93], [-1.5, -5.69, 23.34], [1.51, -5.74, 23.21], [-0.08, -1.55, 24.38], [0.1, -5.26, 25.0], [2.91, -2.11, 6.51], [-2.94, -5.8, 7.85], [1.44, -1.83, 8.24], [-4.41, -7.51, 8.24], [-2.95, -9.22, 8.59], [-5.87, -7.23, 9.97], [2.93, -5.34, 11.63], [-2.93, -8.99, 12.9], [7.31, -5.01, 13.36], [4.39, -5.01, 13.36], [-5.85, -6.7, 13.81], [2.93, -4.67, 15.08], [-2.93, -8.52, 16.73], [-5.85, -6.49, 18.0], [-4.39, -8.18, 18.45], [1.46, -2.5, 18.45], [2.93, -4.2, 18.91], [-2.93, -7.85, 20.18], [-5.97, -6.04, 22.02], [2.87, -3.97, 22.75], [4.34, -5.58, 23.37], [7.35, -5.48, 23.67], [-2.94, -7.28, 24.06], [5.68, -4.83, 25.15], [-0.02, -7.79, 6.51], [2.91, -5.8, 7.85], [-1.48, -7.51, 8.24], [1.44, -7.51, 8.24], [2.9, -9.22, 8.59], [-0.02, -7.23, 9.97], [0.0, -11.02, 11.63], [2.93, -8.99, 12.9], [-4.39, -5.01, 13.36], [-7.31, -5.01, 13.36], [-0.0, -6.7, 13.81], [0.0, -10.35, 15.08], [2.93, -8.52, 16.73], [-0.0, -6.49, 18.0], [1.46, -8.18, 18.45], [-1.46, -8.18, 18.45], [0.0, -9.88, 18.91], [2.93, -7.85, 20.18], [-0.06, -6.15, 21.62], [0.09, -9.52, 23.32], [-7.26, -5.55, 23.82], [-4.37, -5.57, 23.59], [3.01, -7.34, 23.9], [-5.7, -5.09, 25.42], [-2.89, -5.93, 48.45], [-0.1, -2.93, 47.62], [-4.36, -4.3, 47.58], [-6.1, -5.59, 46.68], [-1.74, -7.09, 46.75], [-3.48, -2.84, 45.9], [0.86, -4.29, 45.91], [-0.87, -5.68, 45.05], [-5.25, -7.08, 45.05], [1.76, -2.83, 44.22], [-2.63, -4.31, 44.2], [-4.38, -5.69, 43.35], [0.02, -7.07, 43.35], [-1.72, -2.84, 42.52], [-6.14, -4.3, 42.51], [0.89, -5.68, 41.65], [-3.47, -7.08, 41.66], [3.54, -8.52, 40.82], [-0.87, -4.3, 40.81], [-2.62, -5.68, 39.95], [1.8, -7.08, 39.96], [0.03, -2.84, 39.12], [-4.38, -4.3, 39.11], [-6.13, -5.68, 38.25], [-1.71, -7.08, 38.26], [-3.48, -2.84, 37.42], [0.88, -4.3, 37.41], [-0.86, -5.68, 36.55], [-5.22, -7.08, 36.56], [1.79, -2.84, 35.72], [-2.63, -4.3, 35.71], [-4.37, -5.68, 34.85], [0.04, -7.08, 34.86], [-1.72, -2.84, 34.02], [-6.14, -4.3, 34.01], [0.89, -5.68, 33.15], [-3.47, -7.08, 33.16], [3.54, -8.52, 32.32], [-0.87, -4.3, 32.31], [-2.63, -5.7, 31.43], [1.76, -7.11, 31.46], [0.1, -2.87, 30.63], [-4.35, -4.29, 30.55], [-6.15, -5.63, 29.69], [-1.79, -7.07, 29.69], [-3.34, -2.82, 28.9], [1.03, -4.31, 28.94], [-0.82, -5.58, 28.12], [-5.6, -7.41, 28.26], [1.84, -3.17, 26.91], [-2.11, -3.82, 27.06], [-0.33, -7.24, 26.48], [-3.76, -6.93, 49.13], [-1.98, -5.38, 49.49], [0.99, -2.2, 48.39], [-0.81, -3.81, 48.64], [-4.91, -3.49, 48.71], [-6.59, -6.4, 47.84], [5.88, -5.93, 48.45], [-0.1, -8.61, 47.62], [4.42, -4.3, 47.58], [2.68, -5.59, 46.68], [-1.74, -1.41, 46.75], [-3.48, -8.52, 45.9], [0.86, -9.97, 45.91], [7.9, -5.68, 45.05], [3.52, -7.08, 45.05], [1.76, -8.51, 44.22], [6.14, -4.31, 44.2], [4.4, -5.69, 43.35], [0.02, -1.39, 43.35], [-1.72, -8.52, 42.52], [2.64, -4.3, 42.51], [-7.88, -5.68, 41.65], [5.31, -7.08, 41.66], [3.54, -2.84, 40.82], [-0.87, -9.98, 40.81], [6.16, -5.68, 39.95], [1.8, -1.4, 39.96], [0.03, -8.52, 39.12], [4.39, -4.3, 39.11], [2.65, -5.68, 38.25], [-1.71, -1.4, 38.26], [-3.48, -8.52, 37.42], [0.88, -9.98, 37.41], [7.91, -5.68, 36.55], [3.55, -7.08, 36.56], [1.79, -8.52, 35.72], [6.15, -4.3, 35.71], [4.4, -5.68, 34.85], [0.04, -1.4, 34.86], [-1.72, -8.52, 34.02], [2.64, -4.3, 34.01], [-7.88, -5.68, 33.15], [5.31, -7.08, 33.16], [3.54, -2.84, 32.32], [-0.87, -9.98, 32.31], [6.19, -5.68, 31.5], [1.8, -1.38, 31.44], [-0.02, -8.53, 30.55], [4.45, -4.31, 30.66], [2.72, -5.68, 29.85], [-1.64, -1.4, 29.87], [-3.58, -8.56, 28.82], [0.92, -9.88, 28.73], [7.88, -5.76, 28.04], [3.87, -6.83, 28.16], [1.79, -7.99, 27.33], [5.59, -5.06, 27.63], [-0.37, -2.12, 26.93], [5.01, -6.93, 49.13], [6.79, -5.38, 49.49], [0.99, -7.88, 48.39], [-0.81, -9.49, 48.64], [3.86, -3.49, 48.71], [2.19, -6.4, 47.84]], "relaxed_positions_A": [[-2.94, -2.11, 6.51], [-0.02, -0.12, 7.85], [4.37, -7.51, 8.24], [-1.48, -1.83, 8.24], [-0.02, -3.54, 8.59], [5.83, -7.23, 9.97], [-2.93, -5.34, 11.63], [0.0, -3.31, 12.9], [1.46, -5.01, 13.36], [-1.46, -5.01, 13.36], [5.85, -6.7, 13.81], [-2.93, -4.67, 15.08], [0.0, -2.84, 16.73], [5.85, -6.49, 18.0], [-1.46, -2.5, 18.45], [4.39, -8.18, 18.45], [-2.93, -4.2, 18.91], [0.0, -2.17, 20.18], [6.09, -5.77, 21.97], [-2.83, -3.96, 22.83], [-1.39, -5.66, 23.27], [1.59, -5.68, 23.37], [0.02, -1.48, 24.31], [0.07, -5.3, 25.06], [2.91, -2.11, 6.51], [-2.94, -5.8, 7.85], [1.44, -1.83, 8.24], [-4.41, -7.51, 8.24], [-2.95, -9.22, 8.59], [-5.87, -7.23, 9.97], [2.93, -5.34, 11.63], [-2.93, -8.99, 12.9], [7.31, -5.01, 13.36], [4.39, -5.01, 13.36], [-5.85, -6.7, 13.81], [2.93, -4.67, 15.08], [-2.93, -8.52, 16.73], [-5.85, -6.49, 18.0], [-4.39, -8.18, 18.45], [1.46, -2.5, 18.45], [2.93, -4.2, 18.91], [-2.93, -7.85, 20.18], [-5.94, -5.95, 21.91], [2.92, -3.88, 22.94], [4.44, -5.46, 23.52], [7.46, -5.4, 23.75], [-2.81, -7.34, 23.81], [5.8, -4.7, 25.25], [-0.02, -7.79, 6.51], [2.91, -5.8, 7.85], [-1.48, -7.51, 8.24], [1.44, -7.51, 8.24], [2.9, -9.22, 8.59], [-0.02, -7.23, 9.97], [0.0, -11.02, 11.63], [2.93, -8.99, 12.9], [-4.39, -5.01, 13.36], [-7.31, -5.01, 13.36], [0.0, -6.7, 13.81], [0.0, -10.35, 15.08], [2.93, -8.52, 16.73], [0.0, -6.49, 18.0], [1.46, -8.18, 18.45], [-1.46, -8.18, 18.45], [0.0, -9.88, 18.91], [2.93, -7.85, 20.18], [0.15, -6.05, 21.63], [0.2, -9.44, 23.43], [-7.15, -5.52, 23.8], [-4.27, -5.63, 23.44], [3.13, -7.25, 24.0], [-5.5, -5.15, 25.32], [-2.95, -5.91, 48.51], [-0.16, -2.91, 47.69], [-4.42, -4.28, 47.64], [-6.16, -5.58, 46.75], [-1.8, -7.07, 46.81], [-3.54, -2.82, 45.97], [0.8, -4.28, 45.97], [-0.93, -5.66, 45.12], [-5.31, -7.07, 45.12], [1.7, -2.82, 44.28], [-2.69, -4.29, 44.27], [-4.44, -5.67, 43.41], [-0.04, -7.06, 43.42], [-1.78, -2.83, 42.58], [-6.2, -4.29, 42.57], [0.83, -5.66, 41.71], [-3.53, -7.06, 41.72], [3.48, -8.51, 40.88], [-0.93, -4.29, 40.87], [-2.68, -5.66, 40.01], [1.74, -7.06, 40.02], [-0.03, -2.83, 39.18], [-4.44, -4.29, 39.17], [-6.19, -5.66, 38.31], [-1.77, -7.06, 38.32], [-3.54, -2.83, 37.48], [0.82, -4.29, 37.47], [-0.92, -5.66, 36.61], [-5.28, -7.06, 36.62], [1.73, -2.83, 35.78], [-2.69, -4.29, 35.77], [-4.43, -5.66, 34.91], [-0.02, -7.06, 34.92], [-1.78, -2.83, 34.08], [-6.2, -4.29, 34.07], [0.83, -5.66, 33.21], [-3.53, -7.06, 33.22], [3.48, -8.51, 32.38], [-0.93, -4.29, 32.37], [-2.71, -5.68, 31.48], [1.71, -7.11, 31.51], [0.04, -2.88, 30.69], [-4.44, -4.27, 30.6], [-6.26, -5.58, 29.71], [-1.83, -7.07, 29.76], [-3.46, -2.8, 28.94], [0.95, -4.38, 29.03], [-0.91, -5.57, 28.16], [-5.68, -7.45, 28.4], [1.77, -3.15, 27.04], [-2.18, -3.8, 27.13], [-0.35, -7.3, 26.67], [-3.82, -6.92, 49.19], [-2.04, -5.37, 49.55], [0.93, -2.18, 48.46], [-0.87, -3.79, 48.71], [-4.97, -3.47, 48.77], [-6.64, -6.38, 47.91], [5.83, -5.91, 48.51], [-0.16, -8.59, 47.69], [4.36, -4.28, 47.64], [2.62, -5.58, 46.75], [-1.8, -1.39, 46.81], [-3.54, -8.5, 45.97], [0.8, -9.96, 45.97], [7.84, -5.66, 45.12], [3.47, -7.07, 45.12], [1.7, -8.5, 44.28], [6.09, -4.29, 44.27], [4.34, -5.67, 43.41], [-0.04, -1.38, 43.42], [-1.78, -8.51, 42.58], [2.58, -4.29, 42.57], [-7.94, -5.66, 41.71], [5.25, -7.06, 41.72], [3.48, -2.83, 40.88], [-0.93, -9.97, 40.87], [6.1, -5.66, 40.01], [1.74, -1.38, 40.02], [-0.03, -8.51, 39.18], [4.33, -4.29, 39.17], [2.59, -5.66, 38.31], [-1.77, -1.38, 38.32], [-3.54, -8.51, 37.48], [0.82, -9.97, 37.47], [7.86, -5.66, 36.61], [3.49, -7.06, 36.62], [1.73, -8.51, 35.78], [6.09, -4.29, 35.77], [4.34, -5.66, 34.91], [-0.02, -1.38, 34.92], [-1.78, -8.51, 34.08], [2.58, -4.29, 34.07], [-7.94, -5.66, 33.21], [5.25, -7.06, 33.22], [3.48, -2.83, 32.38], [-0.93, -9.97, 32.37], [6.13, -5.66, 31.56], [1.74, -1.38, 31.49], [-0.07, -8.54, 30.6], [4.37, -4.3, 30.73], [2.7, -5.71, 29.88], [-1.75, -1.45, 29.95], [-3.61, -8.59, 28.85], [0.78, -9.83, 28.73], [7.78, -5.76, 28.15], [3.74, -6.85, 28.1], [1.83, -8.32, 26.91], [5.49, -5.13, 27.73], [-0.46, -2.19, 27.23], [4.95, -6.92, 49.19], [6.73, -5.37, 49.55], [0.93, -7.86, 48.46], [-0.87, -9.47, 48.71], [3.8, -3.47, 48.77], [2.13, -6.38, 47.91]], "largest_force_eV_per_A": 0.169}, "notes_on_the_results": {"warnings": ["Si₃Ge's bare levels, and so the dipole, are those of its partly filled plane, and may be far from a real surface's. So may the line-up, where the crystals hardly bond.", "The joined cell has rearranged, moving an atom of Si in Si₃Ge by 1.2 Å, and another search could end elsewhere.", "Alone, the slab of Si₃Ge has rearranged, moving an atom of Si by 1.2 Å. Its bare levels are that slab's, and the work is measured against it."]}, "run_times": ["structure search with the learned potential PET-MAD and D3 (188 atoms): 446 s on 16 vCPUs (AMD EPYC).", "r²SCAN+rVV10 potentials and edges of a bulk crystal in our DFT code, 2 runs (4 to 6 atoms): 4 to 6 s each on 16 vCPUs (AMD EPYC).", "HSE06 band edges of a bulk crystal in our DFT code, 2 runs (4 to 6 atoms): 7 to 11 s each on 16 vCPUs (AMD EPYC).", "r²SCAN+rVV10 relaxation of a slab in our DFT code, 3 runs (72 to 188 atoms): 63 to 1,067 s each on 16 vCPUs (AMD EPYC).", "r²SCAN+rVV10 single point of a slab in our DFT code, 3 runs (72 to 188 atoms): 25 to 157 s each on 16 vCPUs (AMD EPYC)."]}